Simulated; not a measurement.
{"title": "Diffusion of Mo through TiN, as an interstitial", "series": ["Guests in TiN, between the sites", "Mo in conducting nitrides, between the sites"], "method": "Plane-wave PAW DFT in our DFT code, in a neutral periodic cell of the ideal crystal, of fixed size, at 0 K, with no zero-point energy or spin–orbit coupling. The learned potential PET-OMat-S 1.0 proposed starting structures, and gives none of the values. r²SCAN relaxed them with quicker settings: a 2×2×2 k-mesh, a smearing of 0.2 eV, coarser grids, larger cores for a host's late metals, and plane waves that fade out around 390 eV. r²SCAN's energies are single points at those structures, on a 6×6×6 mesh (interpolated from a coarser one) with that cutoff at 510 eV and a search for lower electronic and magnetic states, and are extrapolated from a smearing of 0.1 eV to none. PBEsol, RPBE and optB86b-vdW gave single points on the coarse mesh, with spin only where r²SCAN has moments and with those structures stretched to each one's own lattice, and take r²SCAN's correction for the mesh. HSE06 did likewise at r²SCAN's lattice, for r²SCAN's lowest form and highest saddle alone, though a hybrid on so coarse a mesh is unreliable in a conductor.", "search": "The potential found 10 forms and tried 64 paths between them. r²SCAN then made 15 relaxations, screened the saddles that could matter by single points, and made 6 climbing-image elastic bands, from bent starts. No saddle's vibrations were calculated. The search lets the guest push out a host atom that stays near, but adds no other defect to the ideal crystal. This is diffusion through the perfect lattice, while in a real film grain boundaries are often much faster.", "definitions": "The migration barrier is the highest saddle of the lowest path found on which the guest can travel without end, over the defect's lowest form. The highest saddle over the guest's own element is the solution energy plus the barrier. The guest comes from body-centred cubic Mo. A relaxation volume is by how much the defect would swell a free crystal, and directions are on the conventional cell's three axes.", "known_errors": "Interstitials' barriers in compounds haven't been checked against measurements. In tests, a final mesh 1.6 times as dense moved 9 barriers by 0.01 eV on average (0.4% of their size, and 0.03 eV at most), and 21 vacancies' formation energies by 0.03 eV on average (1.4% of their size, and 0.13 eV at most). Cells of twice the size moved 14 barriers by 0.09 eV on average (3.0% of their size, and 0.39 eV at most), and 12 vacancies' formation energies by 0.07 eV on average (2.3% of their size, and 0.29 eV at most). VASP in our DFT code's place moved 7 barriers by 0.01 eV on average (0.3% of their size, and 0.02 eV at most), and 4 vacancies' formation energies by 0.01 eV on average (0.3% of their size, and 0.02 eV at most). The search can miss a lower path or form. Of 53 routes that a test searched again, twice as hard and with other potentials, 4 ended with a saddle or a resting form over 0.1 eV lower, and 2 with one that much higher, by up to 23% of the barrier. ", "host": {"name": "TiN", "structure": "rock salt", "space_group": "Fm-3m (225)", "r²SCAN lattice constants, Å": [4.232, 4.232, 4.232], "r²SCAN bulk modulus, GPa": 296, "supercell": "128 sites, at least 11.97 Å from their images", "formation energy, eV per atom": {"r²SCAN": -1.95, "PBEsol": -1.93, "RPBE": -1.52, "optB86b-vdW": -1.94}, "r²SCAN mean Bader charges, e": {"Ti": 1.83, "N": -1.83}, "r²SCAN chemical potentials, in eV from the pure elements'": {"Ti-rich (where N vacancies cost nothing)": {"Ti": -0.89, "N": -3.01}, "N-rich (where Ti vacancies cost nothing)": {"Ti": -3.11, "N": -0.8}}}, "values": {"migration barrier, eV": {"r²SCAN": 1.26, "PBEsol": 1.23, "RPBE": 1.16, "optB86b-vdW": 1.21, "HSE06": 1.32}, "solution energy, eV": {"r²SCAN": 10.74, "PBEsol": 10.6, "RPBE": 9.92, "optB86b-vdW": 10.38}, "highest saddle over the guest's own element, eV": {"r²SCAN": 12.0, "PBEsol": 11.83, "RPBE": 11.08, "optB86b-vdW": 11.6}, "directions": "That barrier is for travel in all three dimensions.", "agreement": "r²SCAN, PBEsol, RPBE and optB86b-vdW put the migration barrier from 1.16 to 1.26 eV, a spread of 8% of r²SCAN's value."}, "rates": {"about": "Each is log₁₀ of a rate in s⁻¹, as ν exp(−E/kT) with that functional's energy. ν is 8.9 THz, the frequency in a sine-shaped well of the limiting hop's r²SCAN height, length and mass. That leaves out the entropy and the number of equivalent hops, which can add two or more decades, and an error of 0.1 eV is 0.75 decades at 400 °C.", "one interstitial's passages over the highest saddle": {"100 °C": {"r²SCAN": -4.1, "PBEsol": -3.7, "RPBE": -2.7, "optB86b-vdW": -3.4}, "400 °C": {"r²SCAN": 3.5, "PBEsol": 3.7, "RPBE": 4.3, "optB86b-vdW": 3.9}, "800 °C": {"r²SCAN": 7.0, "PBEsol": 7.2, "RPBE": 7.5, "optB86b-vdW": 7.2}}}, "the lowest form, in r²SCAN": {"form": "The guest lies off the sites, 0.97 Å from the nearest. Empty or shared site: Ti (1.0 Å from the guest). An atom of Ti (2.1 Å from the guest) lies off the sites, 1.91 Å from an atom of N.", "guest's nearest atoms' distances, Å": {"N": [1.95, 1.95, 1.95], "Ti": [2.09, 2.47, 2.47, 2.47]}, "guest's Bader charge, e": 0.7, "guest's Bader volume, Å³": 12.2, "guest's moment, μB": 0.0, "relaxation volume, Å³": 25.2, "atoms around the guest (x y z from it, Å)": "N -1.78 0.56 0.56; N 0.56 -1.78 0.56; N 0.56 0.56 -1.79; Ti 1.21 1.21 1.21; Ti -1.69 -1.69 0.59; Ti -1.69 0.59 -1.70; Ti 0.59 -1.69 -1.69; N -1.60 -1.60 -1.60; N 0.61 0.61 2.91; N 0.61 2.91 0.61; N 2.91 0.61 0.60; Ti -1.55 0.55 2.67; Ti 0.55 -1.55 2.67; Ti -1.55 2.67 0.55; Ti 2.67 -1.55 0.55; Ti 0.55 2.67 -1.55; Ti 2.67 0.55 -1.55; N -1.56 -1.56 2.68; N -1.56 2.68 -1.56; N 2.68 -1.56 -1.56"}, "the highest saddle, in r²SCAN": {"on a hop in which": "the guest moves 0.87 Å", "guest's nearest atoms' distances, Å": {"N": [1.84, 2.08, 2.09, 2.18], "Ti": [2.19, 2.28, 2.28]}, "guest's Bader charge, e": 0.85, "guest's Bader volume, Å³": 11.4, "guest's moment, μB": 0.0, "relaxation volume, Å³": 26.5, "atoms around the guest (x y z from it, Å)": "N 1.25 -0.93 0.97; N -1.29 1.49 0.67; N -1.29 -0.68 -1.49; N 0.85 1.41 -1.42; Ti -1.70 -0.99 0.97; Ti 1.12 1.78 0.88; Ti 1.10 -0.89 -1.79; Ti -1.35 1.55 -1.56; Ti 0.87 -2.87 0.69; Ti 0.86 -0.70 2.89; N -1.29 -0.73 2.89; N -1.28 -2.89 0.72; Ti 3.14 -0.73 0.70; N 0.90 1.45 2.85; N 0.90 -2.85 -1.45; Ti -1.25 1.43 2.80; Ti -1.24 -2.80 -1.43; N 3.05 -0.71 -1.44; N 3.06 1.43 0.71"}, "path": {"about": "Energies here are r²SCAN's with the quicker settings, over form A, which is the lowest with the final ones. These hops can be repeated without end, and each round advances the guest by 1.5 Å along [0 1 1] on average.", "forms": {"A": {"energy, eV": 0.0, "form": "The guest lies off the sites, 0.97 Å from the nearest. Empty or shared site: Ti (1.0 Å from the guest). An atom of Ti (2.1 Å from the guest) lies off the sites, 1.91 Å from an atom of N."}, "B": {"energy, eV": 1.15, "form": "The guest lies off the sites, 1.21 Å from the nearest."}}, "hops": [{"from": "A", "to": "B", "in which": "the guest moves 0.87 Å", "top, eV": 1.2}, {"from": "B", "to": "A", "in which": "the guest moves 0.87 Å", "top, eV": 1.2}, {"from": "A", "to": "A", "in which": "an atom of Ti moves 1.29 Å and the guest moves 1.12 Å", "top, eV": 0.64}]}, "run_times": ["r²SCAN relaxation of the perfect supercell, in our DFT code (128 atoms): 56 s on 16 vCPUs (AMD EPYC).", "r²SCAN single points at the full cutoff, on the fine mesh with a search for lower electronic states, and on the coarse mesh, in our DFT code, 4 runs (128 to 129 atoms): 344 to 625 s each on 32 vCPUs (AMD EPYC, Intel Xeon).", "single points in PBEsol, RPBE, optB86b-vdW, in our DFT code, 2 runs (128 to 129 atoms): 128 to 720 s each on 8 vCPUs (AMD EPYC).", "relaxations of a reference crystal or molecule in each functional, in our DFT code, 8 runs (1 to 2 atoms): 6 to 13 s each on 8 vCPUs (AMD EPYC).", "a search for forms and paths with the learned potential PET-OMat-S 1.0, which only proposes structures (129 atoms): 923 s on 8 vCPUs (Intel Xeon).", "a stretch of the search for the lowest path, which is many r²SCAN relaxations and elastic bands, in our DFT code, 2 runs (129 atoms): 1,363 to 3,397 s each on 16 vCPUs (AMD EPYC).", "single points in HSE06, in our DFT code (129 atoms): 51 s on one H200."]}